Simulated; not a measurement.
{"series": "Paramagnetic pairs with Zn on a site of In in bixbyite In₂O₃, at the charge -1", "what_changes": "its partner (a small v is a vacancy)", "about": "These values are gathered from the members' own records, and the series may have further members that aren't given here. A pair of members is compared in the methods that have both. The methods disagree on it if two put it in opposite orders, each by more than any stated margin, and it's otherwise too close to tell if one is within that margin. Signs are counted likewise. A percentage is null where the mean size is within the margin. Agreement between methods doesn't show that they're right.", "quantities": [{"quantity": "the principal hyperfine coupling of ¹¹⁵In, for the shell and along the axis where it's largest in HSE06, in MHz", "methods_and_checks": ["These are calculated by DFT in VASP, in HSE06, a dielectric-dependent PBE0, r²SCAN and PBEsol, all at HSE06's static structure, with no spin–orbit coupling. Even in the hybrids, a small isotropic part can be off by tens of per cent or more for that reason, as each record's tests on radicals show. Each cell has one k-point. For the same spin density a coupling goes as 1/S. Against measured couplings, HSE06's median error in size was 7% for nuclei other than transition-metal guests' own, which passed our check, and 39% for those, which missed it: d³ and d⁵ ions were too small, and the d⁷ and d⁸ ions of Co, Ni and Cu too large."], "members": [{"member": "F_i, S = 1/2", "note": "on site 1 of In's 2 kinds (6 O at a mean 2.18 Å in the crystal)", "HSE06": -75.7, "DD-PBE0": -74.4, "r²SCAN": -80.5, "PBEsol": -90.0}, {"member": "Mg_In, S = 1/2", "note": "on site 1 of In's 2 kinds (6 O at a mean 2.18 Å in the crystal) and site 2 of In's 2 kinds (6 O at a mean 2.19 Å in the crystal); never the lowest charge", "HSE06": -119.0, "DD-PBE0": -117.0, "r²SCAN": -123.0, "PBEsol": -123.0}, {"member": "N_O, S = 1/2", "note": "on site 2 of In's 2 kinds (6 O at a mean 2.19 Å in the crystal)", "HSE06": -229.0, "DD-PBE0": -224.0, "r²SCAN": -233.0, "PBEsol": -224.0}, {"member": "Zn_In, S = 1/2", "note": "on site 1 of In's 2 kinds (6 O at a mean 2.18 Å in the crystal) and site 2 of In's 2 kinds (6 O at a mean 2.19 Å in the crystal); never the lowest charge", "HSE06": -195.0, "DD-PBE0": -191.0, "r²SCAN": -142.0, "PBEsol": -110.0}, {"member": "v_In, S = 1/2", "note": "on site 1 of In's 2 kinds (6 O at a mean 2.18 Å in the crystal) and site 2 of In's 2 kinds (6 O at a mean 2.19 Å in the crystal)", "HSE06": -38.1, "DD-PBE0": -37.5, "r²SCAN": -50.0, "PBEsol": -49.8}], "agreement": {"margin": 1.0, "all methods": {"on_each_member's_sign": {"agree": 5, "disagree": 0}, "on_each_pair's_order": {"agree": 9, "disagree": 1}}, "DD-PBE0 against HSE06": {"on_each_member's_sign": {"agree": 5, "disagree": 0}, "on_each_pair's_order": {"agree": 10, "disagree": 0}, "mean_difference": 2.58, "mean_absolute_difference_as_percent_of_the_mean_size": 2.0, "mean_absolute_difference_in_changes_between_members_as_percent_of_their_mean_size": 2.3}, "r²SCAN against HSE06": {"on_each_member's_sign": {"agree": 5, "disagree": 0}, "on_each_pair's_order": {"agree": 10, "disagree": 0}, "mean_difference": 5.66, "mean_absolute_difference_as_percent_of_the_mean_size": 11.8, "mean_absolute_difference_in_changes_between_members_as_percent_of_their_mean_size": 26.1}, "PBEsol against HSE06": {"on_each_member's_sign": {"agree": 5, "disagree": 0}, "on_each_pair's_order": {"agree": 9, "disagree": 1}, "mean_difference": 12.0, "mean_absolute_difference_as_percent_of_the_mean_size": 18.3, "mean_absolute_difference_in_changes_between_members_as_percent_of_their_mean_size": 43.0}}}, {"quantity": "the principal hyperfine coupling of ¹⁷O, for the shell and along the axis where it's largest in HSE06, in MHz", "methods_and_checks": ["These are calculated by DFT in VASP, in HSE06, a dielectric-dependent PBE0, r²SCAN and PBEsol, all at HSE06's static structure, with no spin–orbit coupling. Even in the hybrids, a small isotropic part can be off by tens of per cent or more for that reason, as each record's tests on radicals show. Each cell has one k-point. For the same spin density a coupling goes as 1/S. Against measured couplings, HSE06's median error in size was 7% for nuclei other than transition-metal guests' own, which passed our check, and 39% for those, which missed it: d³ and d⁵ ions were too small, and the d⁷ and d⁸ ions of Co, Ni and Cu too large."], "members": [{"member": "F_i, S = 1/2", "note": "on site 1 of In's 2 kinds (6 O at a mean 2.18 Å in the crystal)", "HSE06": -313.0, "DD-PBE0": -310.0, "r²SCAN": -347.0, "PBEsol": -237.0}, {"member": "Mg_In, S = 1/2", "note": "on site 1 of In's 2 kinds (6 O at a mean 2.18 Å in the crystal) and site 2 of In's 2 kinds (6 O at a mean 2.19 Å in the crystal); never the lowest charge", "HSE06": -300.0, "DD-PBE0": -298.0, "r²SCAN": -323.0, "PBEsol": -208.0}, {"member": "N_O, S = 1/2", "note": "on site 2 of In's 2 kinds (6 O at a mean 2.19 Å in the crystal)", "HSE06": -21.0, "DD-PBE0": -21.0, "r²SCAN": -23.9, "PBEsol": -22.7}, {"member": "Zn_In, S = 1/2", "note": "on site 1 of In's 2 kinds (6 O at a mean 2.18 Å in the crystal) and site 2 of In's 2 kinds (6 O at a mean 2.19 Å in the crystal); never the lowest charge", "HSE06": -261.0, "DD-PBE0": -257.0, "r²SCAN": -263.0, "PBEsol": -167.0}, {"member": "v_In, S = 1/2", "note": "on site 1 of In's 2 kinds (6 O at a mean 2.18 Å in the crystal) and site 2 of In's 2 kinds (6 O at a mean 2.19 Å in the crystal)", "HSE06": -240.0, "DD-PBE0": -237.0, "r²SCAN": -261.0, "PBEsol": -193.0}], "agreement": {"margin": 1.0, "all methods": {"on_each_member's_sign": {"agree": 5, "disagree": 0}, "on_each_pair's_order": {"agree": 9, "disagree": 1}}, "DD-PBE0 against HSE06": {"on_each_member's_sign": {"agree": 5, "disagree": 0}, "on_each_pair's_order": {"agree": 10, "disagree": 0}, "mean_difference": 2.4, "mean_absolute_difference_as_percent_of_the_mean_size": 1.1, "mean_absolute_difference_in_changes_between_members_as_percent_of_their_mean_size": 1.4}, "r²SCAN against HSE06": {"on_each_member's_sign": {"agree": 5, "disagree": 0}, "on_each_pair's_order": {"agree": 10, "disagree": 0}, "mean_difference": -16.6, "mean_absolute_difference_as_percent_of_the_mean_size": 7.3, "mean_absolute_difference_in_changes_between_members_as_percent_of_their_mean_size": 13.1}, "PBEsol against HSE06": {"on_each_member's_sign": {"agree": 5, "disagree": 0}, "on_each_pair's_order": {"agree": 9, "disagree": 1}, "mean_difference": 61.5, "mean_absolute_difference_as_percent_of_the_mean_size": 27.4, "mean_absolute_difference_in_changes_between_members_as_percent_of_their_mean_size": 36.7}}}]}